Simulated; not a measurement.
{"series": "Single impacts of Ar at 15 eV on a rearranged form of bare β-Si₃N₄(0001), along the normal", "what_changes": "the aim", "about": "These values are gathered from the members' own records, and the series may have further members that aren't given here. A pair of members is compared in the methods that have both. The methods disagree on it if two put it in opposite orders, each by more than any stated margin, and it's otherwise too close to tell if one is within that margin. Signs are counted likewise. A percentage is null where the mean size is within the margin. Agreement between methods doesn't show that they're right.", "quantities": [{"quantity": "the share of its energy that the projectile takes away, in %", "methods_and_checks": ["Each value is from one trajectory of a neutral atom into a slab at rest, by Born–Oppenheimer dynamics in VASP in the functional that is named. It hasn't been checked against measurements. The periodic cells are small, which can change what leaves and the damage. Such cells were tested against much larger ones with Ar, on a learned potential. Where either cell lost an atom off its top, both lost as many in about 70%. The counts of broken bonds differed by 28% of their mean. Bonds are judged by distance."], "members": [{"member": "a point 0.1 Å from the highest Si atom", "note": "In r²SCAN: The Ar is reflected, and keeps 2.28 eV (15.2% of its energy). Nothing else leaves within 198 fs. No bond is left broken or new.", "r²SCAN": 15.2}, {"member": "a point 0.1 Å from the highest atom, which is N", "note": "In r²SCAN: The Ar is reflected, and keeps 4.51 eV (30.1% of its energy). Nothing else leaves within 224 fs. No bond is left broken or new.", "r²SCAN": 30.1}, {"member": "a point 0.1 Å from the middle of the widest gap between the top atoms", "note": "In r²SCAN: The Ar is reflected, and keeps 4.22 eV (28.1% of its energy). Nothing else leaves within 206 fs. No bond is left broken or new.", "r²SCAN": 28.1}, {"member": "point 1 of an evenly scattered sequence", "note": "In r²SCAN: The Ar is reflected, and keeps 4.18 eV (27.8% of its energy). Nothing else leaves within 203 fs. No bond is left broken or new.", "r²SCAN": 27.8}]}, {"quantity": "the projectile's greatest depth beneath the host's highest atom, in Å", "methods_and_checks": ["Each value is from one trajectory of a neutral atom into a slab at rest, by Born–Oppenheimer dynamics in VASP in the functional that is named. It hasn't been checked against measurements."], "members": [{"member": "a point 0.1 Å from the highest Si atom", "r²SCAN": -0.76}, {"member": "a point 0.1 Å from the highest atom, which is N", "r²SCAN": -0.79}, {"member": "a point 0.1 Å from the middle of the widest gap between the top atoms", "r²SCAN": 0.63}, {"member": "point 1 of an evenly scattered sequence", "r²SCAN": 0.53}]}, {"quantity": "the greatest kinetic energy of any of the slab's atoms, in eV", "methods_and_checks": ["Each value is from one trajectory of a neutral atom into a slab at rest, by Born–Oppenheimer dynamics in VASP in the functional that is named. It hasn't been checked against measurements."], "members": [{"member": "a point 0.1 Å from the highest Si atom", "r²SCAN": 3.83}, {"member": "a point 0.1 Å from the highest atom, which is N", "r²SCAN": 6.52}, {"member": "a point 0.1 Å from the middle of the widest gap between the top atoms", "r²SCAN": 4.9}, {"member": "point 1 of an evenly scattered sequence", "r²SCAN": 1.73}]}, {"quantity": "the potential energy at the step with the greatest force on the projectile, in eV", "methods_and_checks": ["Single points in VASP on structures from one r²SCAN trajectory for each member, counted from the slab at rest and the projectile far away. All the methods share those structures, and what an impact leaves is partly chance, so their agreement doesn't make a jump between members a trend. No such energy has been checked against a measurement."], "members": [{"member": "a point 0.1 Å from the highest Si atom", "r²SCAN": 9.14, "r²SCAN+rVV10": 9.0, "PBEsol": 8.76, "RPBE": 9.84}, {"member": "a point 0.1 Å from the highest atom, which is N", "r²SCAN": 5.98, "r²SCAN+rVV10": 5.86, "PBEsol": 5.48, "RPBE": 6.22}, {"member": "a point 0.1 Å from the middle of the widest gap between the top atoms", "r²SCAN": 6.28, "r²SCAN+rVV10": 6.09, "PBEsol": 5.79, "RPBE": 6.7}, {"member": "point 1 of an evenly scattered sequence", "r²SCAN": 9.31, "r²SCAN+rVV10": 9.12, "PBEsol": 8.76, "RPBE": 10.0}], "agreement": {"margin": 0.2, "all methods": {"on_each_member's_sign": {"agree": 4, "disagree": 0}, "on_each_pair's_order": {"agree": 5, "disagree": 0, "too_close_to_tell": 1}}, "r²SCAN+rVV10 against r²SCAN": {"on_each_member's_sign": {"agree": 4, "disagree": 0}, "on_each_pair's_order": {"agree": 5, "disagree": 0, "too_close_to_tell": 1}, "mean_difference": -0.16, "mean_absolute_difference_as_percent_of_the_mean_size": 2.1, "mean_absolute_difference_in_changes_between_members_as_percent_of_their_mean_size": 2.0}, "PBEsol against r²SCAN": {"on_each_member's_sign": {"agree": 4, "disagree": 0}, "on_each_pair's_order": {"agree": 5, "disagree": 0, "too_close_to_tell": 1}, "mean_difference": -0.48, "mean_absolute_difference_as_percent_of_the_mean_size": 6.3, "mean_absolute_difference_in_changes_between_members_as_percent_of_their_mean_size": 4.0}, "RPBE against r²SCAN": {"on_each_member's_sign": {"agree": 4, "disagree": 0}, "on_each_pair's_order": {"agree": 5, "disagree": 0, "too_close_to_tell": 1}, "mean_difference": 0.512, "mean_absolute_difference_as_percent_of_the_mean_size": 6.7, "mean_absolute_difference_in_changes_between_members_as_percent_of_their_mean_size": 12.8}}}]}